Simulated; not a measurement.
{"formula": "Ra2Mn3Sb2O2", "space_group": "I4/mmm", "property": "magnetic ground state among collinear orders", "method": {"name": "r²SCAN", "program": "dft", "known_error": "On metals of V to Ni other than oxides and halides in our tests, it told rightly whether a magnet has a net moment or is an antiferromagnet in 82 of 96, made strong magnets' net moments 14% too large on average, and gave moments to 13 of 22 that have no magnetic order."}, "notes": ["The moments are spins alone, and a site's is that within a sphere whose radius is about 0.4 of its atom's shortest bond.", "A label such as Mn1 counts that element's sites, in the structure's order.", "The values with spin–orbit coupling rest on a further run, with no atom moved and the spins started along c. All the others leave it out.", "Nearly all the compounds of Ra from which the hull is built are copies of like elements' compounds, so a missing competing phase is likelier than usual.", "Plain r²SCAN's moments in the antiferromagnetic metals that we tested were about right where the measured ones are large, but 1 to 2 μB too high where those are about 2 μB or less. Plain r²SCAN also gives moments, small or large, to many metals that have no magnetic order.", "r²SCAN's large moments on Mn made several metals' volumes over 5% too large in our tests."], "caution": "Some of these results are doubtful; see the notes after them.", "structure": {"cell": {"a": 4.391, "c": 21.646}, "sites": [["Ra", "4e", 0, 0, 0.4164], ["Mn", "2a", 0, 0, 0], ["Mn", "4d", 0, 0.5, 0.25], ["Sb", "4e", 0, 0, 0.174], ["O", "4c", 0, 0.5, 0]], "relaxed_in": "r²SCAN", "starting_structure": "a guess, made by putting other elements into a known structure and scaling its cell"}, "values": {"magnetic_order": "antiferromagnetic", "kind_of_order_is_decided_in_this_method": true, "net_moment_μB_per_formula_unit": 0.0, "site_moments_μB": {"Mn1": [4.14, -4.14], "Mn2": [4.14, -4.14], "O": [0.08, -0.08]}, "with_spin_orbit": {"sizes_of_spin_moments_μB": {"Mn": 4.14}}, "without_it_on_the_same_k_points": {"sizes_of_spin_moments_μB": {"Mn": 4.14}}, "list_of_orders": [{"order": "the ground state's order (spins opposed in all of the Mn2–Mn2 pairs at 3.12 Å, none of the Mn1–Mn1 pairs at 4.42 Å and half of the Mn1–Mn2 pairs at 5.88 Å)", "energy_meV_per_magnetic_atom": -227}, {"order": "spins opposed in half of the Mn2–Mn2 pairs at 3.12 Å, all of the Mn1–Mn1 pairs at 4.42 Å and half of the Mn1–Mn2 pairs at 5.88 Å", "energy_meV_per_magnetic_atom": -184}, {"order": "spins opposed in half of the Mn2–Mn2 pairs at 3.12 Å, half of the Mn1–Mn1 pairs at 4.42 Å and 3/4 of the Mn1–Mn2 pairs at 5.88 Å", "energy_meV_per_magnetic_atom": -161}, {"order": "parallel spins", "energy_meV_per_magnetic_atom": 0}]}, "ground_state": {"method": "r²SCAN", "program": "dft", "energy_above_hull_meV_per_atom": 29}, "notes_on_the_results": {"notes": ["By their coarse meshes of k-points, the list's energies can be several meV off.", "Spins are opposed in all of the Mn2–Mn2 pairs at 3.11 Å and in none of the Mn1–Mn1 pairs at 4.39 Å. The spins form alternating (100) layers, 2.2 Å apart. The pairs that O bridges at over 140° are Mn–O–Mn at 4.39 Å (180°), all parallel.", "This is the lowest state found from seven collinear starts. The list's distances and energies, per Mn, are from rougher runs with fewer k-points, on the structure relaxed from parallel spins. With the two compared states relaxed and with the full k-points, this state lies 237 meV per Mn below parallel spins. The list leaves out further states, from −150 up.", "The ground state's bands, in r²SCAN, touch or overlap only slightly, and that functional can close a real gap."]}}